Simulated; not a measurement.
{"film": "amorphous InGaZnO₄", "defect": "a doubly ionised oxygen vacancy", "series": "Oxygen vacancies in whole cells of amorphous In–Ga–Zn oxides, from film to film", "method": "Plane-wave PAW DFT in our DFT code, at the one k-point (¼, ¼, ¼) and at the film's own fixed lattice. r²SCAN found the structures, with the middle of a smooth cutoff at 330 eV in the searches and then at 540 eV. HSE06, DD-PBE0 and HISS are single points at those structures, at 510 eV. DD-PBE0 has 1/ε∞ = 0.276 of exact exchange, by the film's calculated ε∞, and HISS is a double range-separated hybrid. An even number of electrons was relaxed without spin, and then tested for a lower magnetic state in r²SCAN, but not in the hybrids. \"HSE06, relaxed\" has each structure converged again in HSE06. The search alone was at the k-point (½, ½, ½). A site is named by the metals about its O in the perfect film. A vacancy's site is the O's place that is left over when all O are matched to those by the least movement. The vacancy was relaxed at every O, and again with each near O halfway into it. Further starts came from a learned potential, which relaxed nine hard shakes at every O, and annealed the 16 lowest sites for 16 ps at up to 900 K. The neutral vacancy was relaxed at every O and about the lowest ionised forms, with metals drawn together, but had no anneal of its own, which may raise the level. A neutral form counts only if it keeps its electrons, though one that gives them to the conduction band may lie lower. A minimum or a hop wasn't kept if its atoms that move over 0.5 Å (16 or more, for a neutral form) form a chain across the cell, and so join their own images. A glass can relax for good when it's disturbed. So at low or limiting minima the defect was undone and the film relaxed, and any gain of over 0.05 eV was added back there, and at each minimum that is nearer to that film than to the first. That test can miss a gain, so a low site may still owe some of its depth to one. It can also find a gain that a form hadn't taken, which puts that form too high. A vacancy's O was put back in its own place and in other holes, 24 of them for the lowest sites. Hops between those minima were then tried in rounds, the likeliest to carry the flow first, by nudged elastic bands, and each saddle was converged and relaxed down both sides. It gets the lesser of their gains, and lies no lower than either. A converged elastic band also joins its own ends, at its top, and a low one that failed to was run longer, with twice the images. A band can step over a narrow saddle or a gain, or pass through a minimum or a hop that spans the cell, and so may join its ends too low. A minimum's chain across the cell was counted from the first film. But once the search had ended, up to two refused minima of charge +2 were tested further, if they lay over 0.05 eV under the lowest and had no chain as counted from a film that had relaxed for good. Each was kept if it stayed that low after more tests for a gain, and also after allowing for its change against plain vacancies in a cell four times as large. A gain that those tests found was also added back at any kept minimum that is nearer to its film than to every earlier one. The long-range barrier is the top of the lowest way that was found from a site to its own periodic image, over the cell's lowest site, without the zero-point energy. The diffusivity D is that of one defect in equilibrium on the whole periodic network, as the mean of three axes. The search aims at the lowest way in any direction, so D is often that of one channel, which repeats from cell to cell. Rates are from harmonic transition-state theory with quantum modes and no thermal expansion, times Skodje and Truhlar's tunnelling factor for a parabolic barrier. A prefactor is one saddle's rate divided by exp(−barrier/kT), so it includes the zero-point energy, which the barrier leaves out. Every method's rate has r²SCAN's prefactor, in which any other mode within 15 cm⁻¹ of zero counts as 15. The modes are the whole cell's, at the search's settings. A site's share of the time includes its vibrations' free energy, and a rate from the lowest site counts only for that site's share. Only the sites and saddles that matter most were converged at 540 eV, and have their own hybrids and modes. The rest keep the search's energies, moved as those moved on average, though a hybrid can reorder them by a few tenths of an eV. A linear fit of ours, of the hybrids' energies to interatomic distances, then picked any further minima of charge +2 that a hybrid might put under the lowest, and up to three of those were converged too. One was passed over if it lay in another relaxed film, or if its own or a neighbour's undoing showed a gain in r²SCAN, or by that fit one of over half its depth in a hybrid. No value is the fit's. It also picked saddles to converge, where their assumed heights made a hybrid's way across seem too low or too high. A step's free energy is never taken as lower than that of either end. Where unconverged minima more than halved D in that way, the weightiest were converged too. A missed hop would make D too low, and a missed deeper site too high. A real film also has rarer and deeper sites than one cell, and other defects that trap, so fewer defects should move more slowly there. A formation energy has the Fermi level at the same method's conduction edge, with the atoms at rest, counts O from ½O₂ and H from ½H₂, and has Kumagai and Oba's correction for a charge's images, as the mean over the cell's converged structures at that charge. The level is the Fermi level at which the lowest forms that were found at the two charges tie, wherever they lie in the cell. It's counted from that edge, so one in the gap is negative. D is the vacancy's, as the net flow of O that it carries, and not a tracer's. D at the edge is for the Fermi level at the conduction edge, if the ionised vacancy freely becomes the cell's lowest neutral one, which is assumed not to move. That one's hops would raise it, and a lower neutral form would lower it. It leaves out the charge +1, and the change in vibrations between those two. In, Ga and Zn count as bonded to O within 2.65, 2.35 and 2.5 Å, and to H within 2.45, 2.2 and 2.25. A bond to O is broken or made if it passes that by 0.15 Å on both sides.", "film's_making": "The film is modelled by 8 cubic, periodic and stoichiometric cells of 168 atoms, with no surface and no hydrogen of their own. A learned potential cooled each from a melt, at 10 K/ps from 1,900 to 700 K, at no pressure. r²SCAN relaxed the cells to zero pressure, though a cube keeps a shear stress of about 1 GPa, and aged them: it put a vacancy (neutral, and +2) or a proton at each O, or a hydride beside each metal atom, relaxed, undid that and relaxed again, and kept any form that was over 0.04 eV lower with no O–O or metal–metal bond. A wider search can still find lower ones. A sputtered or ALD film isn't made so, and its structure may differ.", "known_errors": "An ionised vacancy's change fills much of so small a cell, so one cell's figures are rough. In six cells of different compositions, r²SCAN's search went on with more starts at every O, about 65% more hops and a longer anneal at 1,000 K. That found a lower way across in three, by 0.10 to 0.32 eV, and moved the barrier by 0.13 eV (root mean square; 9%) and D at 300 °C by 0.9 of a decade. In 12 cells the lowest site and the two weightiest saddles were converged again in a cell eight times as large, in r²SCAN at the lower cutoff and with no new search. The heights of 19 saddles moved by 0.27 eV (root mean square; 19% of the mean barrier), and by up to 0.8, while 5 didn't converge. None of those cells was of lowered density. A minimum that is nearer to several relaxed films than to the first takes the greatest of their gains, which may be too much. At the search's own sites every method takes r²SCAN's gain, which the lowest has in about a third of the cells. Some of a site's depth in a hybrid may be a gain of the film's that r²SCAN lacks. The remaining tests were of single hops in such films. At the full cutoff and with opposite finite differences, 12 hops' r²SCAN prefactors moved by 0.08 of a decade (root mean square; 20%), but the harmonic approximation itself wasn't tested. At the same structures, 31 r²SCAN barriers differed in VASP by 0.05 eV (root mean square; 6%). Against the RPA at the same structures, 36 barriers of defects with H were on average 12% lower in r²SCAN, and 7 to 8% in HSE06 and DD-PBE0, while HISS's scattered by 12%. For 24 of bare vacancies, the root mean square difference was 5% in HSE06 and DD-PBE0, 10% in r²SCAN and 14% in HISS.", "lab_check": "We found no measured barrier or rate that is known to be this defect's, so these values are unchecked. Models of films' anneals and transistors' drift that were built on like calculations have missed their tests against measurements.", "cell": {"name": "cell 5", "atoms": "In24 Ga24 Zn24 O96", "side_Å": 12.84, "film's_density_g/cm³": 5.84, "defects_per_cm³": "5e+20"}, "search": "744 relaxations and 630 tried hops gave 510 minima and 297 saddles that were kept. Of those, 5 sites and 12 tops were converged at 540 eV and kept, which in r²SCAN at 300 °C have 100% of the defect's time and 96% of the resistance. The main ones are given.", "lowest_sites": [{"site": "O 139 (In2GaZn)", "film's_change": {"furthest_move": "O by 1.31 Å", "move_over_0.5_Å": "15 O, 6 Ga, 2 In and 1 Zn", "bonds_broken": "3 In–O, 5 Ga–O and 4 Zn–O", "bonds_made": "6 In–O and 10 Ga–O"}, "over_the_lowest_eV": {"r²SCAN": 0.0, "HSE06": 0.03, "DD-PBE0": 0.05, "HISS": 0.13, "HSE06, relaxed": 0.02}, "share_of_the_defect's_time_in_r²SCAN": {"100 °C": "94%", "400 °C": "89%"}, "notes": ["Here or in a minimum beside it the film itself has relaxed for good, for which 0.60 eV, from the search, was added to every method's energy."]}, {"site": "O 126 (In2Ga)", "film's_change": {"furthest_move": "O by 1.10 Å", "move_over_0.5_Å": "4 O, 1 Zn and 2 Ga", "bonds_broken": "1 In–O, 1 Ga–O and 3 Zn–O", "bonds_made": "2 In–O, 2 Ga–O and 2 Zn–O"}, "over_the_lowest_eV": {"r²SCAN": 0.04, "HSE06": 0.1, "DD-PBE0": 0.12, "HISS": 0.22, "HSE06, relaxed": 0.1}, "share_of_the_defect's_time_in_r²SCAN": {"100 °C": "3%", "400 °C": "4%"}}, {"site": "O 90 (In3Ga)", "film's_change": {"furthest_move": "O by 1.79 Å", "move_over_0.5_Å": "7 O, 2 Ga and 1 In", "bonds_broken": "1 In–O, 2 Ga–O and 3 Zn–O", "bonds_made": "3 In–O and 2 Ga–O"}, "over_the_lowest_eV": {"r²SCAN": 0.04, "HSE06": 0.0, "DD-PBE0": 0.0, "HISS": 0.0, "HSE06, relaxed": 0.0}, "share_of_the_defect's_time_in_r²SCAN": {"100 °C": "3%", "400 °C": "5%"}}], "lowest_way_across_in_r²SCAN": {"steps": 13, "sites": "O 133 (InGaZn2), O 74 (InZn3), O 107 (GaZn2), O 75 (Ga2Zn), O 126 (In2Ga), O 90 (In3Ga), O 133 (InGaZn2)"}, "limiting_steps": [{"step": "O moves into the vacancy", "top": "a saddle", "sites": ["InZn3", "InGaZn2"], "O_moves_Å": 1.97, "film's_change": {"furthest_move": "O by 1.97 Å", "move_over_0.5_Å": "4 O and 1 Ga", "bonds_broken": "2 In–O, 1 Ga–O and 2 Zn–O", "bonds_made": "1 In–O, 1 Ga–O and 1 Zn–O"}, "moving_O's_metals": "Zn at 1.97 Å (4 O), In at 2.13 Å (6 O), Ga at 2.30 Å (5 O), In at 2.38 Å (6 O)", "atoms_within_3.5_Å_of_the_moving_O_xyz": "O 0.00 0.00 0.00; Zn 0.83 1.72 0.50; In -2.05 0.18 -0.53; Ga -0.35 -1.74 1.47; In 0.81 -1.72 -1.42; O 1.20 -2.21 0.58; O -2.12 -1.44 1.01; O -1.56 -0.35 -2.46; O -1.54 2.13 -1.71; Zn -0.35 1.19 -2.94; O -1.07 -2.79 -1.20; O 2.09 2.35 -0.79; O 1.95 1.47 2.18; O -0.58 3.03 1.13; O -0.39 -1.18 3.21; Zn 3.18 0.80 -1.19", "imaginary_wavenumber_cm⁻¹": 111, "over_the_lowest_site_eV": {"r²SCAN": 1.2, "HSE06": 1.18, "DD-PBE0": 1.2, "HISS": 1.23, "HSE06, relaxed": 1.18}, "prefactor_from_r²SCAN's_lowest_site_THz": {"100 °C": 2.1, "200 °C": 2.3, "300 °C": 2.5, "400 °C": 2.5}, "share_of_the_network's_resistance_in_r²SCAN": {"100 °C": "51%", "400 °C": "40%"}}, {"step": "O moves into the vacancy", "top": "a saddle", "sites": ["Ga2Zn", "InGaZn2"], "O_moves_Å": 2.16, "film's_change": {"furthest_move": "O by 2.23 Å", "move_over_0.5_Å": "7 O, 1 Ga and 2 Zn", "bonds_broken": "3 In–O, 1 Ga–O and 6 Zn–O", "bonds_made": "3 In–O, 2 Ga–O and 3 Zn–O"}, "moving_O's_metals": "Zn at 1.99 Å (4 O), In at 2.12 Å (6 O), Ga at 2.24 Å (5 O), In at 2.33 Å (6 O)", "atoms_within_3.5_Å_of_the_moving_O_xyz": "O 0.00 0.00 0.00; Zn 0.86 1.73 0.44; In -2.02 0.24 -0.58; Ga -0.30 -1.65 1.49; In 0.89 -1.67 -1.37; O 1.32 -2.07 0.65; O -2.09 -1.33 1.07; O 1.55 1.99 -1.38; O -1.01 -2.72 -1.11; O -1.47 2.19 -1.73; O -1.95 -0.32 -2.51; Zn 0.04 1.67 -2.78; O -0.49 3.08 1.11; O 2.01 1.58 2.10; Zn 3.11 0.78 -1.33; O -0.33 -1.15 3.26", "imaginary_wavenumber_cm⁻¹": 71, "over_the_lowest_site_eV": {"r²SCAN": 1.22, "HSE06": 1.23, "DD-PBE0": 1.26, "HISS": 1.39, "HSE06, relaxed": 1.23}, "prefactor_from_r²SCAN's_lowest_site_THz": {"100 °C": 3.7, "200 °C": 3.5, "300 °C": 3.5, "400 °C": 3.4}, "share_of_the_network's_resistance_in_r²SCAN": {"100 °C": "42%", "400 °C": "37%"}}, {"step": "O moves into the vacancy", "top": "a saddle", "sites": ["InZn3", "In2Ga2"], "O_moves_Å": 2.64, "film's_change": {"furthest_move": "O by 2.64 Å", "move_over_0.5_Å": "11 O, 2 In and 2 Ga", "bonds_broken": "5 In–O, 5 Ga–O and 4 Zn–O", "bonds_made": "4 In–O, 3 Ga–O and 4 Zn–O"}, "moving_O's_metals": "Zn at 1.98 Å (4 O), In at 2.12 Å (6 O), In at 2.29 Å (6 O), Ga at 2.34 Å (6 O)", "atoms_within_3.5_Å_of_the_moving_O_xyz": "O 0.00 0.00 0.00; Zn 0.83 1.72 0.53; In -2.06 0.18 -0.49; In 0.86 -1.69 -1.28; Ga -0.39 -1.82 1.41; O 1.43 -1.99 0.83; O -1.50 -0.39 -2.38; O -2.24 -1.33 1.13; O -0.81 -2.80 -0.47; O -1.54 2.11 -1.67; Zn -0.33 1.18 -2.89; O 2.10 2.32 -0.78; O 1.95 1.44 2.19; O -0.56 3.05 1.16; O -0.45 -1.27 3.19", "imaginary_wavenumber_cm⁻¹": 100, "over_the_lowest_site_eV": {"r²SCAN": 1.35, "HSE06": 1.4, "DD-PBE0": 1.42, "HISS": 1.51, "HSE06, relaxed": 1.41}, "prefactor_from_r²SCAN's_lowest_site_THz": {"100 °C": 8.3, "200 °C": 8.6, "300 °C": 8.7, "400 °C": 8.8}, "share_of_the_network's_resistance_in_r²SCAN": {"100 °C": "2%", "400 °C": "11%"}}, {"step": "the film rearranges about the defect", "top": "a saddle", "sites": ["InGaZn2"], "O_moves_Å": 1.06, "film's_change": {"furthest_move": "O by 1.06 Å", "move_over_0.5_Å": "2 O", "bonds_broken": "1 In–O and 1 Ga–O", "bonds_made": "1 In–O and 2 Zn–O"}, "moving_O's_metals": "Ga at 1.82 Å (4 O), In at 2.14 Å (5 O), In at 2.19 Å (6 O)", "atoms_within_3.5_Å_of_the_moving_O_xyz": "O 0.00 0.00 0.00; Ga -1.72 0.56 -0.11; In 1.05 -1.55 -1.04; In 0.66 1.08 1.79; O -1.35 2.01 0.92; O 1.47 -2.03 0.92; O 2.15 0.06 -1.87; Zn 0.95 1.58 -2.24; O -0.87 -0.25 2.75; In -0.45 -2.15 1.92; O -0.66 -1.57 -2.38; O -2.95 -0.81 0.06; O 2.69 1.15 1.06; O -2.33 1.12 -1.80; O -0.98 -3.26 0.20; Ga 3.36 0.46 -0.53; In -2.25 -2.38 -1.13", "imaginary_wavenumber_cm⁻¹": 77, "over_the_lowest_site_eV": {"r²SCAN": 1.19, "HSE06": 1.25, "DD-PBE0": 1.28, "HISS": 1.36, "HSE06, relaxed": 1.23}, "prefactor_from_r²SCAN's_lowest_site_THz": {"100 °C": 83.0, "200 °C": 84.0, "300 °C": 85.0, "400 °C": 85.0}, "share_of_the_network's_resistance_in_r²SCAN": {"100 °C": "2%", "400 °C": "3%"}, "sets_the_barrier_in": ["r²SCAN"]}, {"step": "O moves into the vacancy", "top": "a saddle", "sites": ["In2GaZn", "InZn3"], "O_moves_Å": 2.04, "film's_change": {"furthest_move": "O by 2.06 Å", "move_over_0.5_Å": "5 O and 1 Zn", "bonds_broken": "1 Ga–O and 2 Zn–O", "bonds_made": "1 In–O and 4 Zn–O"}, "moving_O's_metals": "Ga at 1.90 Å (5 O), In at 2.09 Å (5 O), Zn at 2.12 Å (5 O)", "atoms_within_3.5_Å_of_the_moving_O_xyz": "O 0.00 0.00 0.00; Ga -1.73 -0.76 0.20; In 0.98 -0.95 1.58; Zn 0.73 0.22 -1.98; Zn -0.08 2.67 0.20; O -0.44 2.04 -1.71; O -0.96 -1.90 1.71; O 1.98 -1.30 -1.68; O -2.28 -0.24 -1.79; O -2.75 0.59 0.90; O 2.92 -0.14 1.04; O 1.58 -2.93 0.89; Ga -2.15 1.58 -2.20", "imaginary_wavenumber_cm⁻¹": 70, "over_the_lowest_site_eV": {"r²SCAN": 1.28, "HSE06": 1.22, "DD-PBE0": 1.22, "HISS": 1.23, "HSE06, relaxed": 1.23}, "prefactor_from_r²SCAN's_lowest_site_THz": {"100 °C": 0.026, "200 °C": 0.031, "300 °C": 0.034, "400 °C": 0.036}, "share_of_the_network's_resistance_in_r²SCAN": {"100 °C": "0%", "400 °C": "0%"}, "sets_the_barrier_in": ["HSE06", "DD-PBE0", "HISS", "HSE06, relaxed"]}], "long-range_barrier_eV": {"r²SCAN": 1.19, "HSE06": 1.22, "DD-PBE0": 1.22, "HISS": 1.23, "HSE06, relaxed": 1.23}, "its_range_across_methods": {"eV": 0.04, "percent_of_their_mean": 3}, "that_barrier_plus_the_lowest_site's_formation_energy_eV": {"r²SCAN": 3.3, "HSE06": 3.55, "DD-PBE0": 4.39, "HISS": 4.57, "HSE06, relaxed": 3.65}, "plainly_relaxed_vacancies_over_the_lowest_site_in_r²SCAN_eV": {"least": 0.23, "median": 1.48}, "level_(+2/0)_between_the_lowest_forms,_from_the_conduction_edge_eV": {"r²SCAN": 0.35, "HSE06": 0.17, "DD-PBE0": -0.22, "HISS": -0.08, "HSE06, relaxed": 0.13}, "diffusivity": {"100 °C": {"log10_of_D_in_cm²/s": {"r²SCAN": -17.8, "HSE06": -17.5, "DD-PBE0": -17.6, "HISS": -17.9, "HSE06, relaxed": -17.6}, "range_in_decades": 0.4, "log10_of_D_at_the_edge": {"r²SCAN": -17.8, "HSE06": -17.5, "DD-PBE0": -23.0, "HISS": -20.1, "HSE06, relaxed": -17.6}}, "200 °C": {"log10_of_D_in_cm²/s": {"r²SCAN": -14.4, "HSE06": -14.1, "DD-PBE0": -14.2, "HISS": -14.3, "HSE06, relaxed": -14.2}, "range_in_decades": 0.2, "log10_of_D_at_the_edge": {"r²SCAN": -14.4, "HSE06": -14.1, "DD-PBE0": -18.3, "HISS": -16.0, "HSE06, relaxed": -14.2}}, "300 °C": {"log10_of_D_in_cm²/s": {"r²SCAN": -12.1, "HSE06": -11.9, "DD-PBE0": -12.0, "HISS": -12.1, "HSE06, relaxed": -12.0}, "range_in_decades": 0.2, "log10_of_D_at_the_edge": {"r²SCAN": -12.1, "HSE06": -11.9, "HSE06, relaxed": -12.0}}, "400 °C": {"log10_of_D_in_cm²/s": {"r²SCAN": -10.5, "HSE06": -10.4, "DD-PBE0": -10.4, "HISS": -10.5, "HSE06, relaxed": -10.5}, "range_in_decades": 0.1, "log10_of_D_at_the_edge": {"r²SCAN": -10.5, "HSE06": -10.4, "DD-PBE0": -13.0, "HISS": -11.5, "HSE06, relaxed": -10.5}}}, "Arrhenius_fit_of_D": {"activation_energy_eV": {"r²SCAN": 1.21, "HSE06": 1.18, "DD-PBE0": 1.19, "HISS": 1.24, "HSE06, relaxed": 1.18}, "log10_of_D0_in_cm²/s": {"r²SCAN": -1.5, "HSE06": -1.6, "DD-PBE0": -1.6, "HISS": -1.2, "HSE06, relaxed": -1.6}}, "notes": ["The defect was undone at 26 minima of charge +2, and gains of up to 0.60 eV were added back at 6 of all 510. Without that, r²SCAN's barrier in the search would be 1.79 eV and not 1.19.", "At 2 of the converged sites and tops the run in relaxed HSE06 failed or moved away, so the HSE06 single point stands in, plus the others' mean change on relaxing."], "run_times": ["rough r²SCAN relaxations of a search, in our DFT code, 7 runs (168 atoms): 33 to 293 s each on 4 vCPUs (AMD EPYC).", "rough r²SCAN searches for saddles, from guesses or nudged elastic bands, with their descents, in our DFT code, 158 runs (167 atoms): 33 to 166 s each on one H200.", "rough r²SCAN searches for saddles, from guesses or nudged elastic bands, with their descents, in our DFT code, 52 runs (167 atoms): 28 to 135 s each on one H100.", "rough r²SCAN relaxations of a search, in our DFT code, 80 runs (168 atoms): 8 to 35 s each on one H200.", "rough r²SCAN relaxations of a search, in our DFT code, 26 runs (168 atoms): 9 to 30 s each on one H100.", "rough r²SCAN nudged elastic bands with twice the images, and their saddles and descents, in our DFT code, 3 runs (167 atoms): 42 to 119 s each on one H200.", "r²SCAN relaxation and single point, in our DFT code, 6 runs (167 atoms): 12 to 18 s each on one H200.", "single points in HSE06, DD-PBE0, HISS, with the search for lower states, in our DFT code, 15 runs (167 atoms): 38 to 78 s each on one H200.", "HSE06 relaxation and single point, in our DFT code, 6 runs (167 atoms): 20 to 30 s each on one H200.", "the whole cell's rough r²SCAN force constants, by finite differences, in our DFT code, 15 runs (167 atoms): 122 to 166 s each on one H200.", "single points in HSE06, DD-PBE0, HISS, with the search for lower states, in our DFT code, 2 runs (167 atoms): 46 to 48 s each on one H100.", "the whole cell's rough r²SCAN force constants, by finite differences, in our DFT code (167 atoms): 152 s on one H100.", "r²SCAN saddle search and single point, in our DFT code, 10 runs (167 atoms): 13 to 21 s each on one H200.", "HSE06 saddle search and single point, in our DFT code, 10 runs (167 atoms): 25 to 32 s each on one H200.", "r²SCAN saddle search and single point, in our DFT code (167 atoms): 16 s on one H100.", "the molecule O₂ in each method, in our DFT code (2 atoms): 231 s on 8 vCPUs (AMD EPYC)."]}